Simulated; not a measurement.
{"material": "amorphous Sb₂₁Ge₁₃Te₅₈.₁S₇.₉", "family": "chalcogenide glasses", "design": {"Ge": 13, "As": 0, "Sb": 21, "Si": 0, "Ga": 0, "chalcogens": {"Te": 88, "S": 12}}, "nominal_atomic_percent": {"Sb": 21, "Ge": 13, "Te": 58.08, "S": 7.92}, "method": "One small cell of this glass, which a learned potential quenched from the melt. r²SCAN-D3 in the DFT code relaxed the atoms without spin, in a cell whose volume the potential had set, and HSE06 was run on the result. A gap lies between a cell's highest filled and lowest empty levels at Γ. The gap without tail states leaves about four orbitals per hundred atoms out of each band. The formation energy is from the elements' crystals, with no correction. The quench is many orders of magnitude faster than any real melt's, and the glass has no hydrogen or pores, so a deposited film may be denser or lighter. This composition may crystallise or unmix when it is really melted. In tests r²SCAN-D3 lowered the potential's resting cells by 20 to 75 meV/atom, so the potential's structures are approximate.", "check_against_measurements": "None of these values has been checked against measurements.", "atoms_in_the_cell": {"Ge": 10, "S": 6, "Sb": 16, "Te": 45}, "shows_crystalline_order": false, "formation_energy_ev_per_atom": -0.012, "r2scan_gap_ev": 0.509, "r2scan_gap_without_tail_states_ev": 1.008, "hse06_gap_ev": 0.766, "hse06_gap_without_tail_states_ev": 1.329, "relaxation": {"converged": true, "steps": 23, "energy_change_ev": -2.793, "largest_force_left_ev_per_angstrom": 0.039}, "structure_from_the_learned_potential": {"cubic_cell_side_angstrom": 13.735, "positions_angstrom": {"Ge": [[5.573, 11.825, 5.947], [4.694, 4.621, 0.609], [12.215, 4.427, 0.958], [8.011, 13.009, 9.777], [11.329, 5.018, 8.835], [4.921, 8.225, 12.119], [9.029, 0.636, 13.065], [11.595, 11.101, 10.185], [2.596, 11.049, 3.817], [9.602, 7.38, 7.002]], "S": [[7.92, 1.072, 11.12], [11.075, 2.845, 9.246], [2.198, 2.316, 2.853], [2.892, 5.819, 1.17], [8.425, 2.402, 0.557], [0.893, 12.507, 4.064]], "Sb": [[9.065, 2.436, 7.892], [8.666, 5.936, 0.967], [6.171, 7.704, 5.713], [8.25, 11.919, 3.417], [1.853, 11.586, 11.629], [0.742, 3.971, 3.919], [5.835, 4.467, 9.569], [13.496, 11.974, 1.931], [2.854, 0.7, 7.72], [2.715, 4.725, 7.385], [1.244, 1.99, 0.623], [11.348, 7.341, 12.002], [6.521, 1.524, 1.848], [0.039, 7.708, 7.643], [1.596, 5.593, 12.789], [12.536, 13.515, 9.305]], "Te": [[4.775, 6.909, 8.508], [10.521, 2.894, 5.421], [3.539, 9.97, 6.015], [10.343, 4.664, 12.663], [4.797, 12.183, 11.642], [3.325, 3.631, 10.616], [6.242, 8.923, 9.989], [4.988, 3.018, 7.129], [1.588, 9.307, 2.125], [11.635, 9.483, 8.029], [2.127, 13.018, 0.649], [9.51, 13.372, 7.651], [12.064, 5.66, 6.36], [5.502, 12.657, 8.888], [5.115, 8.011, 2.245], [13.196, 6.98, 0.48], [2.4, 8.025, 11.55], [8.159, 0.94, 4.115], [7.868, 9.572, 6.905], [4.137, 2.35, 13.087], [12.837, 10.311, 12.3], [9.182, 6.378, 9.493], [1.195, 0.473, 10.722], [10.998, 11.547, 4.295], [7.675, 8.533, 3.148], [11.62, 0.712, 12.694], [2.814, 5.719, 4.74], [10.673, 5.441, 2.934], [9.057, 10.92, 10.963], [5.122, 10.036, 0.26], [8.608, 12.082, 0.587], [0.002, 8.331, 4.314], [12.325, 0.777, 5.292], [4.842, 12.112, 2.908], [6.175, 5.913, 12.54], [4.21, 0.353, 5.171], [11.007, 8.783, 3.765], [0.581, 12.256, 7.365], [7.972, 5.523, 5.757], [9.353, 8.477, 13.727], [12.135, 0.971, 1.71], [5.983, 4.126, 2.822], [0.787, 2.554, 6.545], [1.842, 10.325, 8.969], [13.507, 5.916, 9.97]]}}, "structure_relaxed_by_dft": {"cubic_cell_side_angstrom": 13.735, "positions_angstrom": {"Ge": [[5.603, 12.344, 5.576], [4.649, 4.39, 0.699], [12.495, 4.582, 0.768], [7.884, 13.232, 9.746], [11.746, 5.233, 8.481], [5.261, 8.174, 12.267], [9.194, 0.742, 12.985], [11.589, 11.266, 10.149], [2.719, 11.039, 3.677], [9.093, 7.169, 6.59]], "S": [[7.711, 1.13, 11.255], [11.565, 2.995, 8.496], [1.754, 2.257, 2.9], [2.785, 5.491, 1.191], [8.613, 2.443, 0.598], [0.775, 12.103, 4.127]], "Sb": [[9.109, 2.872, 8.228], [8.846, 5.859, 0.933], [5.304, 8.102, 5.686], [8.424, 11.653, 3.149], [1.578, 11.481, 12.116], [0.303, 3.665, 4.327], [6.02, 4.48, 9.424], [13.324, 12.026, 1.966], [3.122, 0.656, 8.083], [2.834, 4.539, 7.396], [0.597, 2.14, 0.766], [11.446, 7.312, 11.741], [6.712, 1.362, 1.734], [0.137, 8.183, 7.67], [1.677, 5.644, 12.686], [12.701, 13.562, 9.197]], "Te": [[4.597, 6.909, 8.848], [9.094, 3.664, 5.53], [3.484, 10.306, 6.088], [10.92, 4.507, 12.335], [4.794, 11.947, 11.885], [3.515, 3.662, 10.76], [6.445, 8.654, 9.924], [5.148, 2.684, 7.298], [2.046, 9.075, 2.099], [11.419, 9.458, 8.24], [1.974, 13.198, 0.81], [9.318, 0.056, 7.669], [12.297, 6.1, 6.118], [5.387, 12.451, 9.122], [5.39, 8.035, 2.592], [13.336, 7.116, 0.263], [2.652, 8.214, 12.002], [7.944, 0.536, 4.159], [7.531, 9.463, 6.7], [4.111, 2.222, 13.023], [12.477, 10.622, 12.489], [9.454, 6.229, 9.258], [1.047, 0.312, 11.016], [11.146, 11.465, 4.209], [8.115, 7.649, 3.137], [11.645, 0.822, 12.287], [2.828, 5.636, 4.918], [10.981, 5.387, 2.8], [8.952, 11.06, 10.687], [5.646, 10.019, 0.396], [8.646, 12.119, 0.349], [0.308, 8.013, 4.0], [11.956, 1.541, 4.655], [4.981, 12.124, 2.903], [6.179, 5.783, 12.796], [3.73, 0.474, 5.352], [11.407, 8.728, 3.268], [0.849, 12.093, 7.583], [7.042, 5.392, 6.338], [9.415, 8.323, 13.413], [11.919, 0.954, 1.898], [5.904, 3.824, 2.9], [0.893, 2.542, 6.941], [1.797, 10.162, 9.398], [0.209, 6.088, 9.671]]}}, "run_times": ["a learned potential's quench at 0.5 K/ps in LAMMPS, 4 melts to a run, 4 runs (399 to 401 atoms): 7,040 to 7,238 s each on 4 vCPUs (AMD EPYC).", "a learned potential's quench of 6 small cells in LAMMPS (77 atoms): 198 s on 4 vCPUs (AMD EPYC).", "r²SCAN-D3 relaxation, 6 runs (76 to 77 atoms): 163 to 433 s each on 16 vCPUs (AMD EPYC, Intel Xeon).", "r²SCAN-D3 single point, 6 runs (76 to 77 atoms): 17 to 25 s each on 16 vCPUs (Intel Xeon).", "HSE06 single point, 6 runs (76 to 77 atoms): 29 to 76 s each on 16 vCPUs (AMD EPYC, Intel Xeon)."]}